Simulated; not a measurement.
{"formula": "Ba4As2O", "space_group": "I4mm", "property": "Raman spectrum", "method": {"name": "harmonic modes at Γ, from force constants by displacements in r²SCAN+rVV10, and Born charges and Raman tensors by perturbation theory in r²SCAN, with Placzek's formula for a powder's areas at 532 nm and 300 K, off resonance", "program": "The DFT code, with our own scripts for the modes, their symmetries and their areas", "known_error": "In our tests on 40 insulators, half of 110 measured Raman lines were met within 1.4%, and nine in ten within 7%; the line of largest area was the one that is measured strongest in 8 of 10 crystals (whose spectra we took from memory), and no efficiency was set against a measured one."}, "notes": ["Strongest means of largest area. Widths aren't calculated, and a narrow line may stand taller.", "Only a few kinds of bond are examined in naming a mode's motion, so it may also stretch others.", "Stability away from Γ wasn't calculated."], "caution": "Some of these results are doubtful; see the notes after them.", "structure": {"cell": {"a": 5.103, "c": 17.462}, "sites": [["Ba", "2a", 0, 0, 0], ["Ba", "2a", 0, 0, 0.354], ["Ba", "4b", 0, 0.5, 0.1724], ["As", "2a", 0, 0, 0.5366], ["As", "2a", 0, 0, 0.8075], ["O", "2a", 0, 0, 0.1531]], "relaxed_in": "r²SCAN+rVV10", "starting_structure": "a guess, made by putting other elements into another crystal's structure, and relaxing or resizing it with learned potentials"}, "values": {"lines_allowed_by_symmetry": 12, "strongest_line_cm-1": 61, "strongest_line_percent_of_area": 27, "strongest_line_efficiency_1e-9_per_cm_per_sr": 730, "total_efficiency_1e-9_per_cm_per_sr": 2700, "lines": [{"frequency_cm-1": 34, "symmetry": "E", "area_percent_of_strongest": null, "kinetic_energy_and_motion": "Ba 86%"}, {"frequency_cm-1": 49, "symmetry": "B1", "area_percent_of_strongest": null, "kinetic_energy_and_motion": "Ba 100%"}, {"frequency_cm-1": 61, "symmetry": "E", "area_percent_of_strongest": 100, "kinetic_energy_and_motion": "Ba 96%"}, {"frequency_cm-1": 77, "symmetry": "E", "area_percent_of_strongest": 70, "kinetic_energy_and_motion": "As 66%, Ba 34%"}, {"frequency_cm-1": 81, "symmetry": "E", "area_percent_of_strongest": 20, "kinetic_energy_and_motion": "As 90%"}, {"frequency_cm-1": 84, "symmetry": "A1", "area_percent_of_strongest": 35, "kinetic_energy_and_motion": "Ba 87%"}, {"frequency_cm-1": 106, "symmetry": "E", "area_percent_of_strongest": 19, "kinetic_energy_and_motion": "Ba 86%"}, {"frequency_cm-1": 116, "symmetry": "A1", "area_percent_of_strongest": 9, "kinetic_energy_and_motion": "Ba 73%, As 27%"}, {"frequency_cm-1": 120, "symmetry": "A1", "area_percent_of_strongest": 3, "kinetic_energy_and_motion": "As 53%, Ba 45%"}, {"frequency_cm-1": 150, "symmetry": "A1", "area_percent_of_strongest": 37, "kinetic_energy_and_motion": "As 92%"}, {"frequency_cm-1": 215, "symmetry": "A1", "area_percent_of_strongest": 64, "kinetic_energy_and_motion": "O 86%; stretches Ba–O"}, {"frequency_cm-1": 259, "symmetry": "E", "area_percent_of_strongest": 16, "kinetic_energy_and_motion": "O 88%; stretches Ba–O"}], "optical_modes_by_where_symmetry_allows_them": {"Raman": "B1", "Raman and infrared": "5A1 + 6E"}, "mean_electronic_permittivity": 7.64}, "ground_state": {"method": "r²SCAN+rVV10", "program": "dft", "energy_above_hull_meV_per_atom": 0, "magnetic_order": "none"}, "notes_on_the_results": {"notes": ["Its lines under 50 cm⁻¹ aren't counted among the strongest, in the shares or in the efficiencies. They lie close to the laser's own line, and their areas go nearly as the inverse square of an unsure frequency. As calculated, and in percent of the strongest line above 50 cm⁻¹, those areas are 130 at 34 and under 1 at 49 cm⁻¹.", "The line at 77 cm⁻¹ is 70% as strong as the strongest, so the calculation's error could make them change places.", "For the three strongest lines above 50 cm⁻¹, the sites with at least 15% of the kinetic energy are: Ba1 (50%) and Ba2 (45%) in the E line at 61 cm⁻¹; As2 (58%) and Ba3 (33%) in the E line at 77 cm⁻¹; O (86%) in the A1 line at 215 cm⁻¹. An element's sites are numbered in the structure's order.", "With a least direct gap of only 0.93 eV in r²SCAN+rVV10, the Raman strengths are rough, and in our test a gap of 1.2 eV gave ZnO the wrong strongest line. They grow fast as a gap narrows, so any error in the gap shows in them, and a laser of 2.33 eV that is near the real gap, or above it, gives other strengths, by resonance.", "Polar modes are given at their transverse frequencies, with only the Raman area that is scattered within about 15 cm⁻¹ of those. Their longitudinal and oblique waves scatter at other frequencies, up to 302 cm⁻¹, and are left out of the lines, the total and the shares.", "The remaining notes are on the crystal's structure and ground state.", "At its size, the gap in r²SCAN+rVV10 is typically 20 to 40% too narrow, by our tests, and can be under half the real one."]}, "run_times": {"this_property": ["r²SCAN+rVV10 finite-difference Γ-point phonons with their ground state, 2 runs (7 atoms): 44 s (100 k-points) and 92 s (392 k-points) on 16 vCPUs (AMD EPYC).", "r²SCAN DFPT permittivity and Born charges with their ground state (7 atoms, 100 k-points, further k-points of its own for the field's response): 31 s on 16 vCPUs (AMD EPYC).", "r²SCAN DFPT Raman tensors and χ⁽²⁾ with their ground state (7 atoms, 5×5×5 k-mesh, 12×12×12 k-mesh for the density and further k-points of its own for the field's response): 3.6 min on 16 vCPUs (AMD EPYC).", "Together these used 1.7 vCPU-hours."]}}